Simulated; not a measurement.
{"series": "Clean interfaces of conductors with TiN(001)", "what_changes": "the wire, with the strain and turn that fit the partner to it", "about": "These values are gathered from the members' own records, and the series may have further members that aren't given here. A pair of members is compared in the methods that have both. The methods disagree on it if two put it in opposite orders, each by more than any stated margin, and it's otherwise too close to tell if one is within that margin. Signs are counted likewise. A percentage is null where the mean size is within the margin. Agreement between methods doesn't show that they're right.", "quantities": [{"quantity": "the work of adhesion, in J/m²", "methods_and_checks": ["The other methods are single points on those structures, scaled to their own volumes of the wire. This sort missed its lab check, of works of adhesion. Differences between pairs were off by 1.35 J/m², or 143% of their measured size. Ours was the weakest of the one to three interfaces that we calculated for a pair. Those are at 0 K, and their bare faces can be far more reactive than real ones, while most measurements were made hot."], "members": [{"member": "coincidence interface of tetragonal MoSi2(110) with TiN(001)", "note": "The partner is strained by up to 3.8%, which a thick film wouldn't be.", "r²SCAN": 1.18, "r²SCAN+rVV10": 1.73, "PBEsol": 1.33, "RPBE": 0.73}, {"member": "coincidence interface of B20 CoSi(001) with TiN(001)", "note": "The superlattice has an electronic state 0.11 eV below the one in which it was relaxed. The works take that state, with no new relaxation. For the superlattice the DFT code warned of lost_moment (in PBEsol and RPBE). For the parted cell the DFT code warned of lost_moment (in PBEsol and RPBE) and unconfirmed_state (in RPBE). For the cell that is parted in the wire the DFT code warned of lost_moment (in PBEsol and RPBE) and unconfirmed_state (in RPBE).", "r²SCAN": 1.19, "r²SCAN+rVV10": 1.75, "PBEsol": 1.35, "RPBE": 0.73}, {"member": "coincidence interface of Cu(001) with TiN(001)", "r²SCAN": 1.32, "r²SCAN+rVV10": 1.84, "PBEsol": 1.44, "RPBE": 0.73}, {"member": "coincidence interface of Al-terminated θ-CuAl2(001) with TiN(001)", "r²SCAN": 1.68, "r²SCAN+rVV10": 2.11, "PBEsol": 1.88, "RPBE": 1.25}, {"member": "coincidence interface of Ru(0001) with TiN(001)", "note": "For the cell that is parted in the wire the DFT code warned of lost_moment (in PBEsol and RPBE).", "r²SCAN": 2.11, "r²SCAN+rVV10": 2.77, "PBEsol": 2.29, "RPBE": 1.43}, {"member": "coincidence interface of Ir(111) with TiN(001)", "note": "The partner is strained by up to 3.6%, which a thick film wouldn't be. The searches didn't all end on one form, so a lower one may have been missed.", "r²SCAN": 2.15, "r²SCAN+rVV10": 2.81, "PBEsol": 2.08, "RPBE": 1.39}, {"member": "coincidence interface of Rh(111) with TiN(001)", "r²SCAN": 2.17, "r²SCAN+rVV10": 2.82, "PBEsol": 2.19, "RPBE": 1.41}, {"member": "coincidence interface of Mo(110) with TiN(001)", "note": "The partner is strained by up to 4.1%, which a thick film wouldn't be. ", "r²SCAN": 2.2, "r²SCAN+rVV10": 2.82, "PBEsol": 2.42, "RPBE": 1.59}, {"member": "coincidence interface of Mo(001) with TiN(001)", "note": "The searches didn't all end on one form, so a lower one may have been missed.", "r²SCAN": 2.26, "r²SCAN+rVV10": 2.85, "PBEsol": 2.49, "RPBE": 1.66}, {"member": "coincidence interface of W(001) with TiN(001)", "note": "The searches didn't all end on one form, so a lower one may have been missed. For the cell that is parted in the wire the DFT code warned of changed_order (in r²SCAN+rVV10).", "r²SCAN": 2.47, "r²SCAN+rVV10": 3.07, "PBEsol": 2.65, "RPBE": 1.86}, {"member": "coherent interface of W(001) with TiN(001)", "note": "The partner is strained by up to 5.9%, which a thick film wouldn't be. The searches didn't all end on one form, so a lower one may have been missed.", "r²SCAN": 5.52, "r²SCAN+rVV10": 6.16, "PBEsol": 5.67, "RPBE": 4.66}], "agreement": {"margin": 0.05, "all methods": {"on_each_member's_sign": {"agree": 11, "disagree": 0}, "on_each_pair's_order": {"agree": 43, "disagree": 1, "too_close_to_tell": 11}}, "r²SCAN+rVV10 against r²SCAN": {"on_each_member's_sign": {"agree": 11, "disagree": 0}, "on_each_pair's_order": {"agree": 45, "disagree": 0, "too_close_to_tell": 10}, "mean_difference": 0.589, "mean_absolute_difference_as_percent_of_the_mean_size": 26.7, "mean_absolute_difference_in_changes_between_members_as_percent_of_their_mean_size": 7.2}, "PBEsol against r²SCAN": {"on_each_member's_sign": {"agree": 11, "disagree": 0}, "on_each_pair's_order": {"agree": 49, "disagree": 1, "too_close_to_tell": 5}, "mean_difference": 0.14, "mean_absolute_difference_as_percent_of_the_mean_size": 6.9, "mean_absolute_difference_in_changes_between_members_as_percent_of_their_mean_size": 8.6}, "RPBE against r²SCAN": {"on_each_member's_sign": {"agree": 11, "disagree": 0}, "on_each_pair's_order": {"agree": 47, "disagree": 0, "too_close_to_tell": 8}, "mean_difference": -0.619, "mean_absolute_difference_as_percent_of_the_mean_size": 28.1, "mean_absolute_difference_in_changes_between_members_as_percent_of_their_mean_size": 14.6}}}]}